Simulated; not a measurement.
{"series": "The ideal strength of fcc crystals in compression along [1 1 0]", "what_changes": "the crystal", "about": "These values are gathered from the members' own records, and the series may have further members that aren't given here. A pair of members is compared in the methods that have both. The methods disagree on it if two put it in opposite orders, each by more than any stated margin, and it's otherwise too close to tell if one is within that margin. Signs are counted likewise. A percentage is null where the mean size is within the margin. Agreement between methods doesn't show that they're right.", "quantities": [{"quantity": "the peak stress, in GPa", "methods_and_checks": ["The ideal strength is the first peak of the true stress against the engineering strain, along a path that keeps the cell's periodicity and the symmetry that the load leaves. It is an upper bound for a crystal with no defects, and real ones usually fail far below it. Each functional followed its own path in VASP 6.6.1 (a patched build). Values of this sort haven't been checked against measurements."], "members": [{"member": "fcc Al", "note": "In r²SCAN the path becomes unstable at about 12.8% strain and 33.6 GPa, which is 27% of its highest stress, by a soft phonon at q = (0.5, 0.5, -0.5). Beyond that the crystal would leave this path. It may fail there, or turn into a less symmetric form that carries more, which wasn't followed.", "r2SCAN": 125.5, "PBEsol": 118.5, "RPBE": 92.8}, {"member": "fcc Cu", "note": "In r²SCAN the path becomes unstable at about 6.2% strain and 16.2 GPa, which is 4% of its highest stress, by a long elastic wave that runs along about (0, 0, 1) in x, y and z and moves the atoms along (0, 1, 0). Beyond that the crystal would leave this path. It may fail there, or turn into a less symmetric form that carries more, which wasn't followed. In r²SCAN there is no peak. The stress hadn't clearly fallen at a strain of 30.0%, where the path was ended. Its highest was 397.2 GPa. In PBEsol there is no peak. The stress hadn't clearly fallen at a strain of 30.0%, where the path was ended. Its highest was 408.4 GPa. In RPBE there is no peak. The stress hadn't clearly fallen at a strain of 30.0%, where the path was ended. Its highest was 326.7 GPa."}, {"member": "fcc Ru", "note": "In r²SCAN the path becomes unstable at about 7.5% strain and 52.5 GPa, which is 46% of its highest stress, by a soft phonon at q = (0.5, 0.5, -0.5). Beyond that the crystal would leave this path. It may fail there, or turn into a less symmetric form that carries more, which wasn't followed. In PBEsol there is no peak. The stress hadn't clearly fallen at a strain of 30.0%, where the path was ended. Its highest was 395.1 GPa. In RPBE there is no peak. The stress hadn't clearly fallen at a strain of 30.0%, where the path was ended. Its highest was 335.1 GPa. In PBEsol the structure changes abruptly, or the stress dips, just past 15.5% strain and 123.1 GPa, so its highest stress may be another form's. In RPBE the structure changes abruptly, or the stress dips, just past 15.0% strain and 105.6 GPa, so its highest stress may be another form's.", "r2SCAN": 114.5}, {"member": "fcc Rh", "note": "In r²SCAN the path becomes unstable at about 10.8% strain and 75.9 GPa, which is 62% of its highest stress, by a soft phonon at q = (0.5, 0.5, 0). Beyond that the crystal would leave this path. It may fail there, or turn into a less symmetric form that carries more, which wasn't followed.", "r2SCAN": 123.1, "PBEsol": 138.9, "RPBE": 113.3}, {"member": "fcc Ir", "note": "In r²SCAN the path becomes unstable at about 10.9% strain and 111.3 GPa, which is 57% of its highest stress, by a soft phonon at q = (0.5, 0.5, -0.5). Beyond that the crystal would leave this path. It may fail there, or turn into a less symmetric form that carries more, which wasn't followed.", "r2SCAN": 193.8, "PBEsol": 202.9, "RPBE": 176.0}], "agreement": {"margin": 0.2, "all methods": {"on_each_member's_sign": {"agree": 3, "disagree": 0}, "on_each_pair's_order": {"agree": 2, "disagree": 1}}, "PBEsol against r2SCAN": {"on_each_member's_sign": {"agree": 3, "disagree": 0}, "on_each_pair's_order": {"agree": 2, "disagree": 1}, "mean_difference": 5.97, "mean_absolute_difference_as_percent_of_the_mean_size": 7.2, "mean_absolute_difference_in_changes_between_members_as_percent_of_their_mean_size": 32.2}, "RPBE against r2SCAN": {"on_each_member's_sign": {"agree": 3, "disagree": 0}, "on_each_pair's_order": {"agree": 2, "disagree": 1}, "mean_difference": -20.1, "mean_absolute_difference_as_percent_of_the_mean_size": 13.6, "mean_absolute_difference_in_changes_between_members_as_percent_of_their_mean_size": 32.4}}}, {"quantity": "the strain at the peak, in per cent", "methods_and_checks": ["The ideal strength is the first peak of the true stress against the engineering strain, along a path that keeps the cell's periodicity and the symmetry that the load leaves. It is an upper bound for a crystal with no defects, and real ones usually fail far below it. Each functional followed its own path in VASP 6.6.1 (a patched build). Values of this sort haven't been checked against measurements."], "members": [{"member": "fcc Al", "note": "In r²SCAN the path becomes unstable at about 12.8% strain and 33.6 GPa, which is 27% of its highest stress, by a soft phonon at q = (0.5, 0.5, -0.5). Beyond that the crystal would leave this path. It may fail there, or turn into a less symmetric form that carries more, which wasn't followed.", "r2SCAN": 25.0, "PBEsol": 25.5, "RPBE": 24.0}, {"member": "fcc Cu", "note": "In r²SCAN the path becomes unstable at about 6.2% strain and 16.2 GPa, which is 4% of its highest stress, by a long elastic wave that runs along about (0, 0, 1) in x, y and z and moves the atoms along (0, 1, 0). Beyond that the crystal would leave this path. It may fail there, or turn into a less symmetric form that carries more, which wasn't followed. In r²SCAN there is no peak. The stress hadn't clearly fallen at a strain of 30.0%, where the path was ended. Its highest was 397.2 GPa. In PBEsol there is no peak. The stress hadn't clearly fallen at a strain of 30.0%, where the path was ended. Its highest was 408.4 GPa. In RPBE there is no peak. The stress hadn't clearly fallen at a strain of 30.0%, where the path was ended. Its highest was 326.7 GPa."}, {"member": "fcc Ru", "note": "In r²SCAN the path becomes unstable at about 7.5% strain and 52.5 GPa, which is 46% of its highest stress, by a soft phonon at q = (0.5, 0.5, -0.5). Beyond that the crystal would leave this path. It may fail there, or turn into a less symmetric form that carries more, which wasn't followed. In PBEsol there is no peak. The stress hadn't clearly fallen at a strain of 30.0%, where the path was ended. Its highest was 395.1 GPa. In RPBE there is no peak. The stress hadn't clearly fallen at a strain of 30.0%, where the path was ended. Its highest was 335.1 GPa. In PBEsol the structure changes abruptly, or the stress dips, just past 15.5% strain and 123.1 GPa, so its highest stress may be another form's. In RPBE the structure changes abruptly, or the stress dips, just past 15.0% strain and 105.6 GPa, so its highest stress may be another form's.", "r2SCAN": 14.7}, {"member": "fcc Rh", "note": "In r²SCAN the path becomes unstable at about 10.8% strain and 75.9 GPa, which is 62% of its highest stress, by a soft phonon at q = (0.5, 0.5, 0). Beyond that the crystal would leave this path. It may fail there, or turn into a less symmetric form that carries more, which wasn't followed.", "r2SCAN": 17.3, "PBEsol": 18.0, "RPBE": 17.5}, {"member": "fcc Ir", "note": "In r²SCAN the path becomes unstable at about 10.9% strain and 111.3 GPa, which is 57% of its highest stress, by a soft phonon at q = (0.5, 0.5, -0.5). Beyond that the crystal would leave this path. It may fail there, or turn into a less symmetric form that carries more, which wasn't followed.", "r2SCAN": 17.4, "PBEsol": 17.4, "RPBE": 17.5}], "agreement": {"margin": 2.0, "all methods": {"on_each_member's_sign": {"agree": 3, "disagree": 0}, "on_each_pair's_order": {"agree": 2, "disagree": 0, "too_close_to_tell": 1}}, "PBEsol against r2SCAN": {"on_each_member's_sign": {"agree": 3, "disagree": 0}, "on_each_pair's_order": {"agree": 2, "disagree": 0, "too_close_to_tell": 1}, "mean_difference": 0.4, "mean_absolute_difference_as_percent_of_the_mean_size": 2.0, "mean_absolute_difference_in_changes_between_members_as_percent_of_their_mean_size": 9.1}, "RPBE against r2SCAN": {"on_each_member's_sign": {"agree": 3, "disagree": 0}, "on_each_pair's_order": {"agree": 2, "disagree": 0, "too_close_to_tell": 1}, "mean_difference": -0.233, "mean_absolute_difference_as_percent_of_the_mean_size": 2.2, "mean_absolute_difference_in_changes_between_members_as_percent_of_their_mean_size": 15.6}}}]}